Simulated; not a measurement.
{"material": "P4/nmm ZrSiSe(001) on P6₃/mmc K₃Sb(0001)", "family": "metals on semiconductors and insulators", "design": {"substrate": "K3Sb", "film": "ZrSiSe", "fit": 1}, "method": "One abrupt interface between two stoichiometric slabs in vacuum, at 0 K, with the film strained to the substrate. Indices are on the axes of each space group's standard setting. Each crystal was relaxed beforehand in r²SCAN+rVV10 in VASP. The learned potential PET-MAD ranked its faces and endings, and with D3 chose the arrangement, and but for magnetic metals and some other magnets set the film's thinning and inner displacements and each slab's far face, which DFT holds as they are. r²SCAN+rVV10 in our DFT code (PAW, 480 eV, dipole correction) relaxed up to 6 Å on each side of the interface, and the same atoms of each slab alone, for up to three pairs of endings. The values are those of the pair with the highest work of separation less the cost of its two cuts, which is the potential's less what the bare slabs gain in DFT. Band edges are those of the unstrained bulk crystals in HSE06, plus any spin–orbit shift from r²SCAN in VASP, lined up by the atoms' potentials in each slab's middle, and followed to the interface along any field there.", "check_against_measurements": {"summary": "The barriers were compared with published measurements on 249 pairs, whatever face was measured and with a pair's two barriers related by its measured gap, and were 0.45 eV off for electrons and 0.53 for holes (root mean square), with the largest misses on wide gaps. Their differences between two substrates under one metal beat predicting none, though for electrons only narrowly without the gaps of over 5 eV, but those between two metals on one substrate didn't: they were 0.44 eV off against 0.38, though 70% of those measured at 0.2 eV or more had the right sign. The works were compared with those of 62 pairs, mostly from liquid drops on ceramics or glass and then raised by 28% (the median by which the solid metals' calculated surface energies exceed their liquids' measured surface tensions), and were 0.76 J/m² too high on average, most of all on nitrides, SiC and diamond, and their differences were worse than predicting none (1.04 against 0.54 J/m²). The dipole is unchecked. Where two metals' barriers were calculated to differ by 0.65 eV or more, the measured difference was typically a third of that, so a ranking of metals is the calculation's, and may not hold in real contacts. The 25 electron barriers that were calculated at 0.6 eV or less, with 1.5 eV or more for holes, were 0.5 eV too low on average. About a fifth of the library was added after this comparison: most of its magnets, ordered alloys and semimetals, every crystal of over 24 atoms, and those with Pr, Nd or a noble gas. Eleven electron barriers with those metals, seven of them Cr's, were then 0.77 eV off, or 0.43 without Cr on BN, which was 2.2 eV too low. Three more were stopped unfinished.", "properties": {"electron barrier": {"bar": "missed, with an error in a change of substrate of 0.63 eV, against a bar of 0.40 and 1.31 for predicting no change", "least_change_taken_as_resolved": "0.65 eV"}, "hole barrier": {"bar": "missed, with an error in a change of substrate of 0.80 eV, against a bar of 0.40 and 1.71 for predicting no change", "least_change_taken_as_resolved": "0.8 eV"}}, "failed": {"a barrier's change between two metals on one substrate": "an error of 0.44 eV, against a bar of 0.40 and 0.38 for predicting no change", "work of separation": "an error in a change of 1.04 J/m², against a bar of 0.45 and 0.54 for predicting no change"}}, "known_limit": "Against measurements of liquid metals on crystals with a gap, this method's works of separation did worse than predicting no change. They are those of ideal, clean faces, and can be many times the measured ones, above all on diamond, SiC and nitrides.", "warnings": ["Nothing tests how far the two crystals would react in time, or whether this interface could be grown. Other faces, endings or oxygen contents can give very different values."], "caution": "Some of these results are doubtful; see the notes after them.", "substrate": {"formula": "K3Sb", "space_group": "P6_3/mmc", "lattice_lengths_A": [6.03, 6.03, 10.693], "face": "(0001)", "cells_in_the_ending": 1, "outer_planes_before_relaxing": "K, KSb at 1.8 Å", "on_the_relaxed_bare_face": "each element's outermost atom lies at a depth of 0.0 Å for K and 1.8 Å for Sb", "hse06_gap_eV": 0.87, "r2scan_rvv10_gap_without_spin_orbit_coupling_eV": 0.79, "spin_orbit_coupling_included": true, "bare_ionisation_energy_eV": 2.51, "bare_electron_affinity_eV": 1.64}, "film": {"formula": "ZrSiSe", "space_group": "P4/nmm", "lattice_lengths_A": [3.61, 3.61, 8.538], "face": "(001)", "cells_in_the_ending": 1, "outer_planes_before_relaxing": "Se, Zr at 1.0 Å", "on_the_relaxed_bare_face": "each element's outermost atom lies at a depth of 0.0 Å for Se, 1.1 Å for Zr and 3.3 Å for Si", "note": "The lattice lengths are the unstrained crystal's, and the bare levels the strained film's.", "bare_work_function_eV": 4.92}, "fit": "12 cells of ZrSiSe(001) on 5 of K₃Sb(0001), with [110] along [1-100], in 157.5 Å² and 244 atoms; the film is strained by +2.3% and −1.6% in the plane and −0.4% along its normal", "values": {"electron_barrier_eV": 0.62, "hole_barrier_eV": 0.24, "work_of_separation_J_per_m2": 0.53, "shortest_distance_across_A": 3.29, "interface_dipole_eV": 2.66}, "standard_errors": {}, "definitions": {"electron_barrier_eV": "The substrate's conduction edge less the Fermi level.", "hole_barrier_eV": "The Fermi level less the substrate's valence edge.", "work_of_separation_J_per_m2": "The energy to part the interface into two relaxed slabs, with the film still strained.", "shortest_distance_across_A": "The shortest distance between an atom of the substrate and one of the film.", "interface_dipole_eV": "How far joining raises the film's levels against the substrate's, from where a common vacuum level puts them."}, "search": ["the learned potential PET-MAD, with D3's dispersion, relaxed 32 placings, and has a work of separation of 0.64 J/m² for this one", "K₃Sb ends, before relaxing and in one cell of its face, in K, KSb at 1.8 Å", "ZrSiSe ends, before relaxing and in one cell of its face, in Se, Zr at 1.0 Å"], "other_endings": [], "bonding": "shortest distance across 3.29 Å (Se–K, the film's atom first); contacts within 1.17 times their covalent radii and 0.7 Å of both atoms' shortest: Se–K 10.8 per nm² at 3.29–3.77 Å, Zr–K 3.2 per nm² at 3.71–3.81 Å", "structure": {"cell_A": [[0.0, 10.444, 0.0], [-15.075, -5.222, 0.0], [0.0, 0.0, 56.0]], "symbols": "K K Sb K K K Sb K K K Sb K K K Sb K K K Sb K K K Sb K K K Sb K K K Sb K K K Sb K K K Sb K K K Sb K K K Sb K K K Sb K K K Sb K K K Sb K K K Sb K K K Sb K K K Sb K K K Sb K K K Sb K K K Sb K K K Sb K K K Sb K K K Sb K K K Sb K Se Zr Si Si Zr Se Se Zr Si Si Zr Se Se Zr Si Si Zr Se Se Zr Si Si Zr Se Se Zr Si Si Zr Se Se Zr Si Si Zr Se Se Zr Si Si Zr Se Se Zr Si Si Zr Se Se Zr Si Si Zr Se Se Zr Si Si Zr Se Se Zr Si Si Zr Se Se Zr Si Si Zr Se Se Zr Si Si Zr Se Se Zr Si Si Zr Se Se Zr Si Si Zr Se Se Zr Si Si Zr Se Se Zr Si Si Zr Se Se Zr Si Si Zr Se Se Zr Si Si Zr Se Se Zr Si Si Zr Se Se Zr Si Si Zr Se Se Zr Si Si Zr Se Se Zr Si Si Zr Se Se Zr Si Si Zr Se", "substrate_atoms": 100, "positions_from_the_learned_potential_A": [[-12.06, 3.48, 6.64], [-12.06, -0.0, 8.43], [-9.04, 1.75, 8.37], [-12.07, 3.48, 10.21], [-9.05, 1.74, 11.98], [-12.06, -0.0, 13.77], [-12.06, 3.48, 13.77], [-9.05, 1.74, 15.55], [-12.06, 3.48, 17.33], [-12.06, -0.0, 19.11], [-9.05, 1.74, 19.11], [-12.06, 3.48, 20.9], [-9.05, 1.74, 22.68], [-12.06, -0.0, 24.46], [-12.06, 3.48, 24.46], [-9.05, 1.74, 26.25], [-12.06, 3.81, 28.31], [-12.16, 0.02, 28.81], [-9.18, 1.72, 29.71], [-12.23, 2.4, 31.76], [-6.03, 3.48, 6.64], [-6.03, -0.0, 8.43], [-3.01, 1.75, 8.37], [-6.04, 3.48, 10.21], [-3.02, 1.74, 11.98], [-6.03, -0.0, 13.77], [-6.03, 3.48, 13.77], [-3.02, 1.74, 15.55], [-6.03, 3.48, 17.33], [-6.03, -0.0, 19.11], [-3.02, 1.74, 19.11], [-6.03, 3.48, 20.9], [-3.02, 1.74, 22.68], [-6.03, -0.0, 24.46], [-6.03, 3.48, 24.46], [-3.02, 1.74, 26.25], [-6.3, 3.36, 28.35], [-6.01, 0.02, 31.12], [-3.02, 1.84, 29.71], [-5.04, 4.07, 31.84], [-9.04, -1.74, 6.64], [-9.04, 5.22, 8.43], [-6.02, 6.97, 8.37], [-9.05, -1.75, 10.21], [-6.03, 6.96, 11.98], [-9.05, 5.22, 13.77], [-9.05, -1.74, 13.77], [-6.03, 6.96, 15.55], [-9.05, -1.74, 17.33], [-9.05, 5.22, 19.11], [-6.03, 6.96, 19.11], [-9.05, -1.74, 20.9], [-6.03, 6.96, 22.68], [-9.05, 5.22, 24.46], [-9.05, -1.74, 24.46], [-6.03, 6.96, 26.25], [-8.77, -1.86, 28.35], [-9.07, 5.25, 31.13], [-5.89, 6.94, 29.71], [-10.04, -1.13, 31.83], [-15.07, -1.74, 6.64], [-15.07, 5.22, 8.43], [-12.05, -3.48, 8.37], [-0.01, 3.48, 10.21], [-12.06, -3.48, 11.98], [0.0, 0.0, 13.77], [0.0, 3.48, 13.77], [-12.06, -3.48, 15.55], [0.0, 3.48, 17.33], [0.0, 0.0, 19.11], [-12.06, -3.48, 19.11], [0.0, 3.48, 20.9], [-12.06, -3.48, 22.68], [0.0, 0.0, 24.46], [0.0, 3.48, 24.46], [-12.06, -3.48, 26.25], [-15.07, -2.3, 28.17], [-0.0, 0.11, 31.2], [-12.06, -3.36, 29.72], [-15.02, -1.11, 31.73], [-3.01, 8.7, 6.64], [-3.01, 5.22, 8.43], [-15.07, 1.75, 8.37], [-3.02, 8.7, 10.21], [0.0, 6.96, 11.98], [-3.02, 5.22, 13.77], [-3.02, 8.7, 13.77], [0.0, 6.96, 15.55], [-3.02, 8.7, 17.33], [-3.02, 5.22, 19.11], [0.0, 6.96, 19.11], [-3.02, 8.7, 20.9], [0.0, 6.96, 22.68], [-3.02, 5.22, 24.46], [-3.02, 8.7, 24.46], [0.0, 6.96, 26.25], [-3.01, 9.01, 28.29], [-2.89, 5.24, 28.87], [-15.07, 1.85, 29.65], [-2.85, 7.64, 31.77], [-7.53, 1.88, 49.36], [-5.01, 1.88, 48.23], [-6.27, 0.57, 46.09], [-6.27, 3.19, 46.09], [-7.52, 1.88, 43.94], [-5.01, 1.88, 42.92], [-7.52, 1.88, 40.77], [-5.01, 1.88, 39.74], [-6.27, 0.58, 37.59], [-6.27, 3.18, 37.59], [-7.53, 1.88, 35.46], [-5.02, 1.87, 34.31], [-15.06, -0.73, 49.36], [-12.55, -0.73, 48.23], [-13.8, -2.04, 46.09], [-13.81, 0.58, 46.09], [-15.06, -0.73, 43.94], [-12.55, -0.73, 42.92], [-15.06, -0.73, 40.77], [-12.55, -0.73, 39.74], [-13.8, -2.04, 37.59], [-13.8, 0.57, 37.6], [-15.06, -0.72, 35.48], [-12.55, -0.71, 34.29], [-12.55, 1.88, 49.36], [-10.04, 1.88, 48.23], [-11.29, 0.57, 46.09], [-11.29, 3.19, 46.09], [-12.55, 1.88, 43.94], [-10.04, 1.88, 42.92], [-12.55, 1.88, 40.77], [-10.03, 1.88, 39.74], [-11.29, 0.58, 37.6], [-11.29, 3.18, 37.6], [-12.56, 1.88, 35.49], [-10.05, 1.87, 34.31], [-10.04, 4.5, 49.36], [-7.52, 4.49, 48.23], [-8.78, 3.19, 46.09], [-8.78, 5.8, 46.09], [-10.03, 4.49, 43.94], [-7.52, 4.49, 42.92], [-10.03, 4.49, 40.77], [-7.52, 4.49, 39.74], [-8.78, 3.19, 37.59], [-8.78, 5.8, 37.58], [-10.04, 4.48, 35.46], [-7.52, 4.49, 34.3], [-7.53, 7.11, 49.36], [-5.01, 7.11, 48.23], [-6.27, 5.8, 46.09], [-6.27, -2.04, 46.09], [-7.52, 7.1, 43.94], [-5.01, 7.1, 42.92], [-7.52, 7.1, 40.77], [-5.01, 7.1, 39.74], [-6.27, 5.8, 37.59], [-6.27, -2.04, 37.59], [-7.52, 7.1, 35.45], [-5.0, 7.09, 34.31], [-5.01, 4.5, 49.36], [-2.5, 4.49, 48.23], [-3.75, 3.19, 46.09], [-3.76, 5.8, 46.09], [-5.01, 4.49, 43.94], [-2.5, 4.49, 42.92], [-5.01, 4.49, 40.77], [-2.5, 4.49, 39.74], [-3.75, 3.18, 37.59], [-3.75, 5.79, 37.6], [-5.01, 4.5, 35.49], [-2.5, 4.51, 34.28], [-2.5, 7.11, 49.36], [-15.06, 1.88, 48.23], [-1.24, 5.8, 46.09], [-1.24, 8.41, 46.09], [-2.5, 7.1, 43.94], [-15.06, 1.88, 42.92], [-2.5, 7.1, 40.77], [-15.06, 1.88, 39.74], [-1.24, 5.8, 37.6], [-1.24, 8.41, 37.6], [-2.49, 7.1, 35.49], [-15.06, 1.88, 34.29], [-15.06, 4.5, 49.36], [-12.55, 4.49, 48.23], [-13.8, 3.19, 46.09], [-13.81, -4.65, 46.09], [-15.06, 4.49, 43.94], [-12.55, 4.49, 42.92], [-15.06, 4.49, 40.77], [-12.55, 4.49, 39.74], [-13.8, 3.19, 37.6], [-13.8, -4.65, 37.58], [-15.06, 4.48, 35.47], [-12.56, 4.49, 34.31], [-12.55, -3.34, 49.36], [-10.04, -3.34, 48.23], [-11.29, 5.8, 46.09], [-11.29, -2.04, 46.09], [-12.55, -3.34, 43.94], [-10.04, -3.34, 42.92], [-12.55, -3.34, 40.77], [-10.03, -3.34, 39.74], [-11.29, 5.8, 37.58], [-11.29, -2.04, 37.59], [-12.55, -3.33, 35.45], [-10.03, -3.35, 34.31], [-10.04, -0.73, 49.36], [-7.52, -0.73, 48.23], [-8.78, -2.04, 46.09], [-8.78, 0.58, 46.09], [-10.03, -0.73, 43.94], [-7.52, -0.73, 42.92], [-10.03, -0.73, 40.77], [-7.52, -0.73, 39.74], [-8.77, -2.04, 37.59], [-8.78, 0.57, 37.59], [-10.04, -0.73, 35.49], [-7.53, -0.73, 34.3], [-5.01, -0.73, 49.36], [-2.5, -0.73, 48.23], [-3.75, 8.41, 46.09], [-3.76, 0.58, 46.09], [-5.01, -0.73, 43.94], [-2.5, -0.73, 42.92], [-5.01, -0.73, 40.77], [-2.5, -0.73, 39.74], [-3.75, 8.41, 37.6], [-3.75, 0.57, 37.58], [-5.01, -0.74, 35.46], [-2.49, -0.73, 34.31], [-2.5, 1.88, 49.36], [-15.06, -3.34, 48.23], [-1.24, 0.57, 46.09], [-1.24, 3.19, 46.09], [-2.5, 1.88, 43.94], [-15.06, -3.34, 42.92], [-2.5, 1.88, 40.77], [-15.06, -3.34, 39.74], [-1.24, 0.58, 37.59], [-1.24, 3.18, 37.59], [-2.5, 1.89, 35.45], [-15.06, -3.34, 34.31]], "relaxed_positions_A": [[-12.06, 3.48, 6.64], [-12.06, -0.0, 8.43], [-9.04, 1.75, 8.37], [-12.07, 3.48, 10.21], [-9.05, 1.74, 11.98], [-12.06, 0.0, 13.77], [-12.06, 3.48, 13.77], [-9.05, 1.74, 15.55], [-12.06, 3.48, 17.33], [-12.06, 0.0, 19.11], [-9.05, 1.74, 19.11], [-12.06, 3.48, 20.9], [-9.05, 1.74, 22.68], [-12.06, 0.0, 24.46], [-12.06, 3.48, 24.46], [-9.05, 1.74, 26.25], [-12.07, 3.83, 28.26], [-12.18, 0.04, 28.72], [-9.22, 1.7, 29.73], [-12.23, 2.39, 31.78], [-6.03, 3.48, 6.64], [-6.03, -0.0, 8.43], [-3.01, 1.75, 8.37], [-6.04, 3.48, 10.21], [-3.02, 1.74, 11.98], [-6.03, 0.0, 13.77], [-6.03, 3.48, 13.77], [-3.02, 1.74, 15.55], [-6.03, 3.48, 17.33], [-6.03, 0.0, 19.11], [-3.02, 1.74, 19.11], [-6.03, 3.48, 20.9], [-3.02, 1.74, 22.68], [-6.03, 0.0, 24.46], [-6.03, 3.48, 24.46], [-3.02, 1.74, 26.25], [-6.3, 3.35, 28.28], [-6.02, 0.04, 31.13], [-3.01, 1.89, 29.75], [-5.01, 4.08, 31.83], [-9.04, -1.74, 6.64], [-9.04, 5.22, 8.43], [-6.02, 6.97, 8.37], [-9.05, -1.75, 10.21], [-6.03, 6.96, 11.98], [-9.05, 5.22, 13.77], [-9.05, -1.74, 13.77], [-6.03, 6.96, 15.55], [-9.05, -1.74, 17.33], [-9.05, 5.22, 19.11], [-6.03, 6.96, 19.11], [-9.05, -1.74, 20.9], [-6.03, 6.96, 22.68], [-9.05, 5.22, 24.46], [-9.05, -1.74, 24.46], [-6.03, 6.96, 26.25], [-8.78, -1.87, 28.28], [-9.06, 5.26, 31.14], [-5.85, 6.92, 29.73], [-10.06, -1.14, 31.83], [-15.07, -1.74, 6.64], [-15.07, 5.22, 8.43], [-12.05, -3.48, 8.37], [-0.01, 3.48, 10.21], [-12.06, -3.48, 11.98], [0.0, 0.0, 13.77], [0.0, 3.48, 13.77], [-12.06, -3.48, 15.55], [0.0, 3.48, 17.33], [0.0, 0.0, 19.11], [-12.06, -3.48, 19.11], [0.0, 3.48, 20.9], [-12.06, -3.48, 22.68], [0.0, 0.0, 24.46], [0.0, 3.48, 24.46], [-12.06, -3.48, 26.25], [-15.08, -2.31, 28.11], [0.0, 0.12, 31.22], [-12.07, -3.32, 29.75], [-15.04, -1.13, 31.71], [-3.01, 8.7, 6.64], [-3.01, 5.22, 8.43], [-15.07, 1.75, 8.37], [-3.02, 8.7, 10.21], [0.0, 6.96, 11.98], [-3.02, 5.22, 13.77], [-3.02, 8.7, 13.77], [0.0, 6.96, 15.55], [-3.02, 8.7, 17.33], [-3.02, 5.22, 19.11], [0.0, 6.96, 19.11], [-3.02, 8.7, 20.9], [0.0, 6.96, 22.68], [-3.02, 5.22, 24.46], [-3.02, 8.7, 24.46], [0.0, 6.96, 26.25], [-3.0, 9.04, 28.25], [-2.88, 5.25, 28.75], [-15.07, 1.88, 29.66], [-2.84, 7.62, 31.77], [-7.53, 1.88, 49.38], [-5.01, 1.88, 48.26], [-6.27, 0.57, 46.12], [-6.27, 3.18, 46.12], [-7.52, 1.87, 43.97], [-5.01, 1.87, 42.94], [-7.52, 1.87, 40.79], [-5.01, 1.87, 39.77], [-6.27, 0.57, 37.6], [-6.27, 3.18, 37.61], [-7.53, 1.87, 35.47], [-5.02, 1.86, 34.29], [-15.06, -0.73, 49.38], [-12.55, -0.73, 48.26], [-13.81, -2.04, 46.12], [-13.81, 0.57, 46.12], [-15.06, -0.74, 43.97], [-12.55, -0.74, 42.94], [-15.06, -0.74, 40.79], [-12.55, -0.74, 39.77], [-13.8, -2.05, 37.6], [-13.81, 0.57, 37.62], [-15.06, -0.73, 35.51], [-12.55, -0.71, 34.27], [-12.55, 1.88, 49.38], [-10.04, 1.88, 48.26], [-11.29, 0.57, 46.12], [-11.29, 3.18, 46.12], [-12.55, 1.87, 43.97], [-10.04, 1.87, 42.94], [-12.55, 1.87, 40.79], [-10.04, 1.87, 39.77], [-11.29, 0.57, 37.62], [-11.29, 3.18, 37.61], [-12.55, 1.87, 35.51], [-10.05, 1.86, 34.3], [-10.04, 4.49, 49.38], [-7.53, 4.49, 48.26], [-8.78, 3.18, 46.12], [-8.78, 5.79, 46.12], [-10.04, 4.48, 43.97], [-7.52, 4.49, 42.94], [-10.04, 4.49, 40.79], [-7.52, 4.49, 39.77], [-8.78, 3.18, 37.6], [-8.78, 5.79, 37.6], [-10.04, 4.48, 35.48], [-7.52, 4.48, 34.28], [-7.53, 7.1, 49.38], [-5.01, 7.1, 48.26], [-6.27, 5.79, 46.12], [-6.27, -2.04, 46.12], [-7.52, 7.1, 43.97], [-5.01, 7.1, 42.94], [-7.52, 7.1, 40.79], [-5.01, 7.1, 39.77], [-6.27, 5.79, 37.61], [-6.27, -2.04, 37.6], [-7.52, 7.1, 35.47], [-5.0, 7.08, 34.31], [-5.01, 4.49, 49.38], [-2.5, 4.49, 48.26], [-3.76, 3.18, 46.12], [-3.76, 5.79, 46.12], [-5.01, 4.48, 43.97], [-2.5, 4.49, 42.94], [-5.01, 4.49, 40.79], [-2.5, 4.49, 39.77], [-3.75, 3.18, 37.6], [-3.75, 5.79, 37.62], [-5.01, 4.49, 35.51], [-2.5, 4.51, 34.27], [-2.5, 7.1, 49.38], [-15.06, 1.88, 48.26], [-1.24, 5.79, 46.12], [-1.24, 8.4, 46.12], [-2.5, 7.1, 43.97], [-15.06, 1.87, 42.94], [-2.5, 7.1, 40.79], [-15.06, 1.87, 39.77], [-1.24, 5.79, 37.61], [-1.24, 8.4, 37.61], [-2.49, 7.09, 35.51], [-15.06, 1.87, 34.29], [-15.06, 4.49, 49.38], [-12.55, 4.49, 48.26], [-13.81, 3.18, 46.12], [-13.81, -4.65, 46.12], [-15.06, 4.48, 43.97], [-12.55, 4.49, 42.94], [-15.06, 4.49, 40.79], [-12.55, 4.49, 39.77], [-13.81, 3.18, 37.61], [-13.8, -4.65, 37.6], [-15.06, 4.48, 35.49], [-12.56, 4.48, 34.3], [-12.55, -3.34, 49.38], [-10.04, -3.34, 48.26], [-11.29, 5.79, 46.12], [-11.29, -2.04, 46.12], [-12.55, -3.35, 43.97], [-10.04, -3.35, 42.94], [-12.55, -3.35, 40.79], [-10.04, -3.35, 39.77], [-11.29, 5.79, 37.6], [-11.29, -2.05, 37.61], [-12.55, -3.34, 35.47], [-10.03, -3.36, 34.29], [-10.04, -0.73, 49.38], [-7.53, -0.73, 48.26], [-8.78, -2.04, 46.12], [-8.78, 0.57, 46.12], [-10.04, -0.74, 43.97], [-7.52, -0.74, 42.94], [-10.04, -0.74, 40.79], [-7.52, -0.74, 39.77], [-8.78, -2.05, 37.61], [-8.78, 0.57, 37.61], [-10.04, -0.73, 35.51], [-7.53, -0.74, 34.28], [-5.01, -0.73, 49.38], [-2.5, -0.73, 48.26], [-3.76, 8.4, 46.12], [-3.76, 0.57, 46.12], [-5.01, -0.74, 43.97], [-2.5, -0.74, 42.94], [-5.01, -0.74, 40.79], [-2.5, -0.74, 39.77], [-3.76, 8.41, 37.61], [-3.75, 0.57, 37.6], [-5.01, -0.74, 35.48], [-2.49, -0.74, 34.3], [-2.5, 1.88, 49.38], [-15.06, -3.34, 48.26], [-1.24, 0.57, 46.12], [-1.24, 3.18, 46.12], [-2.5, 1.87, 43.97], [-15.06, -3.35, 42.94], [-2.5, 1.87, 40.79], [-15.06, -3.35, 39.77], [-1.24, 0.57, 37.6], [-1.24, 3.18, 37.6], [-2.5, 1.88, 35.47], [-15.06, -3.34, 34.29]], "largest_force_eV_per_A": 0.022}, "notes_on_the_results": {"warnings": ["ZrSiSe has few states at its Fermi level, which its faces, strain or doping can therefore move, and it's calculated without spin–orbit coupling.", "The joined cell has rearranged, moving an atom of K in K₃Sb by 1.4 Å, and another search could end elsewhere."]}, "run_times": ["structure search with the learned potential PET-MAD and D3 (244 atoms): 422 s on 16 vCPUs (AMD EPYC).", "r²SCAN+rVV10 potentials and edges of a bulk crystal in our DFT code (8 atoms): 6 s on 16 vCPUs (AMD EPYC).", "HSE06 band edges of a bulk crystal in our DFT code (8 atoms): 23 s on 16 vCPUs (Intel Xeon).", "r²SCAN+rVV10 relaxation of a slab in our DFT code (244 atoms): 976 s on 60 vCPUs (Intel Xeon).", "r²SCAN+rVV10 single point of a slab in our DFT code (244 atoms): 1,221 s on 60 vCPUs (Intel Xeon).", "r²SCAN+rVV10 relaxation of a slab in our DFT code, 2 runs (100 to 144 atoms): 109 to 133 s each on 16 vCPUs (Intel Xeon).", "r²SCAN+rVV10 single point of a slab in our DFT code, 2 runs (100 to 144 atoms): 256 to 272 s each on 16 vCPUs (Intel Xeon).", "r²SCAN+rVV10 relaxation of a slab in our DFT code, with no result as it stopped with an error, 2 runs: 900 to 1,409 s each on 16 vCPUs (Intel Xeon)."]}